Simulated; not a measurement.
{"formula": "Fr3MnH6", "space_group": "Fm-3m", "property": "Bader charges", "method": {"name": "r²SCAN, with Bader's analysis of the density", "program": "our DFT code", "known_error": "In our tests on over 100 crystals, our DFT code's and VASP's mean charges of an element differed by 0.01 e in the median, and by about 0.3 e at most, in perchlorates, where our DFT code's match a calculation with all the electrons."}, "notes": ["Sites are numbered by element in the order of the structure's list, and are given only where an element's atoms differ by 0.05 e or more.", "A Bader charge is not an oxidation state: in a salt it's usually smaller, and in an alloy it also counts how the atoms share the space.", "Our own script averages the atoms' charges, and gives any maximum of the density on a bond between two like atoms of a non-metal or metalloid to those atoms.", "Electrons between the atoms, as in an electride, count as an atom's unless the density has a maximum there.", "The values leave out spin–orbit coupling.", "The remaining notes are on the crystal's structure and ground state.", "Nearly all the compounds of Fr from which the hull is built are copies of like elements' compounds, so a missing competing phase is likelier than usual.", "r²SCAN can give a metal moments that are too large, or that the real one lacks, and can choose the wrong order."], "values": {"mean_charges_e": {"Fr": 0.76, "Mn": 1.2, "H": -0.58}, "charges_of_unlike_sites_e": {"Fr1": 0.71, "Fr2": 0.78}, "mean_basin_volumes_Å3": {"Fr": 41.6, "Mn": 11.8, "H": 12.6}}, "structure": {"cell": {"a": 9.469}, "sites": [["Fr", "4a", 0, 0, 0], ["Fr", "8c", 0.25, 0.25, 0.25], ["Mn", "4b", 0.5, 0.5, 0.5], ["H", "24e", 0.3139, 0, 0]], "relaxed_in": "r²SCAN", "starting_structure": "a guess, made by putting other elements into another crystal's structure, with its cell estimated from like compounds, by learned potentials and a fit to DFT's volumes"}, "ground_state": {"method": "r²SCAN", "program": "our DFT code", "energy_above_hull_meV_per_atom": 46, "magnetic_order": "ferromagnetic"}, "run_times": {"this_property": ["Our DFT code, r²SCAN single point with Bader charges (10 atoms, 432 k-points, spin-polarised): 61 s on 4 vCPUs (Intel Xeon)."]}}